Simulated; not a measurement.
{"series": "Diffusion of Pt along grain boundaries of Rh (fcc)", "what_changes": "the boundary", "about": "These values are gathered from the members' own records, and the series may have further members that aren't given here. A pair of members is compared in the methods that have both. The methods disagree on it if two put it in opposite orders, each by more than any stated margin, and it's otherwise too close to tell if one is within that margin. Signs are counted likewise. A percentage is null where the mean size is within the margin. Agreement between methods doesn't show that they're right.", "quantities": [{"quantity": "activation energy in the easiest direction, in eV", "methods_and_checks": ["r²SCAN forms and saddles in the DFT code, from a learned potential's search, with the other methods as single points on those structures, scaled to their own lattices. They're at 0 K, with one defect in a small periodic cell. Each activation energy counts from the lowest state in its own cell, so a boundary that binds the mover can have a higher one than the crystal and still carry more. H, B, C, N and O were made to travel only as interstitials. This sort missed its lab check, of activation energies in metals. Differences between guests in one metal were off by 0.41 eV, or 148% of their measured size. Differences between metals' self-diffusion were off by 0.50 eV, or 54% of their measured size. Most guests' measurements are of the triple product, which includes segregation, and were compared with the route's top over the guest in the perfect crystal. The median of three of our higher-energy boundaries stood for a polycrystal. Each was taken in its easiest direction, though a real polycrystal needs the harder ones too."], "members": [{"member": "Σ11 (113)[1-10] symmetric tilt boundary", "r²SCAN": 2.39, "PBEsol": 2.64, "RPBE": 2.21}, {"member": "Σ5 (210)[001] symmetric tilt boundary", "r²SCAN": 2.38, "PBEsol": 2.56, "RPBE": 2.14}, {"member": "Σ5 (310)[001] symmetric tilt boundary", "note": "For Pt as an interstitial, or on a site beside an interstitial Rh atom, at the boundary: its highest hop along [001] moves 5 atoms at once, by 7.3 Å in all, in a cell only 9.7 Å wide, so its barrier may depend on that width.", "r²SCAN": 1.62, "PBEsol": 1.68, "RPBE": 1.44}], "agreement": {"margin": 0.05, "all methods": {"on_each_member's_sign": {"agree": 3, "disagree": 0}, "on_each_pair's_order": {"agree": 2, "disagree": 0, "too_close_to_tell": 1}}, "PBEsol against r²SCAN": {"on_each_member's_sign": {"agree": 3, "disagree": 0}, "on_each_pair's_order": {"agree": 2, "disagree": 0, "too_close_to_tell": 1}, "mean_difference": 0.163, "mean_absolute_difference_as_percent_of_the_mean_size": 7.7, "mean_absolute_difference_in_changes_between_members_as_percent_of_their_mean_size": 24.7}, "RPBE against r²SCAN": {"on_each_member's_sign": {"agree": 3, "disagree": 0}, "on_each_pair's_order": {"agree": 2, "disagree": 0, "too_close_to_tell": 1}, "mean_difference": -0.2, "mean_absolute_difference_as_percent_of_the_mean_size": 9.4, "mean_absolute_difference_in_changes_between_members_as_percent_of_their_mean_size": 7.8}}}, {"quantity": "segregation energy of the lowest state, in eV (negative where it's bound)", "methods_and_checks": ["r²SCAN forms and saddles in the DFT code, from a learned potential's search, with the other methods as single points on those structures, scaled to their own lattices. They're at 0 K, with one defect in a small periodic cell. Each activation energy counts from the lowest state in its own cell, so a boundary that binds the mover can have a higher one than the crystal and still carry more. H, B, C, N and O were made to travel only as interstitials. This sort missed its lab check, of activation energies in metals. Differences between guests in one metal were off by 0.41 eV, or 148% of their measured size. Differences between metals' self-diffusion were off by 0.50 eV, or 54% of their measured size. Most guests' measurements are of the triple product, which includes segregation, and were compared with the route's top over the guest in the perfect crystal. The median of three of our higher-energy boundaries stood for a polycrystal. Each was taken in its easiest direction, though a real polycrystal needs the harder ones too."], "members": [{"member": "Σ11 (113)[1-10] symmetric tilt boundary", "r²SCAN": -0.11, "PBEsol": -0.11, "RPBE": -0.09}, {"member": "Σ5 (210)[001] symmetric tilt boundary", "r²SCAN": -0.29, "PBEsol": -0.28, "RPBE": -0.25}, {"member": "Σ5 (310)[001] symmetric tilt boundary", "note": "For Pt as an interstitial, or on a site beside an interstitial Rh atom, at the boundary: its highest hop along [001] moves 5 atoms at once, by 7.3 Å in all, in a cell only 9.7 Å wide, so its barrier may depend on that width.", "r²SCAN": -0.19, "PBEsol": -0.19, "RPBE": -0.16}], "agreement": {"margin": 0.05, "all methods": {"on_each_member's_sign": {"agree": 3, "disagree": 0}, "on_each_pair's_order": {"agree": 3, "disagree": 0}}, "PBEsol against r²SCAN": {"on_each_member's_sign": {"agree": 3, "disagree": 0}, "on_each_pair's_order": {"agree": 3, "disagree": 0}, "mean_difference": 0.00333, "mean_absolute_difference_as_percent_of_the_mean_size": 1.7, "mean_absolute_difference_in_changes_between_members_as_percent_of_their_mean_size": 5.6}, "RPBE against r²SCAN": {"on_each_member's_sign": {"agree": 3, "disagree": 0}, "on_each_pair's_order": {"agree": 3, "disagree": 0}, "mean_difference": 0.03, "mean_absolute_difference_as_percent_of_the_mean_size": 15.3, "mean_absolute_difference_in_changes_between_members_as_percent_of_their_mean_size": 11.1}}}, {"quantity": "activation energy in the easiest direction less the perfect crystal's, in eV", "methods_and_checks": ["r²SCAN forms and saddles in the DFT code, from a learned potential's search, with the other methods as single points on those structures, scaled to their own lattices. They're at 0 K, with one defect in a small periodic cell. Each activation energy counts from the lowest state in its own cell, so a boundary that binds the mover can have a higher one than the crystal and still carry more. H, B, C, N and O were made to travel only as interstitials. This sort missed its lab check, of activation energies in metals. Differences between guests in one metal were off by 0.41 eV, or 148% of their measured size. Differences between metals' self-diffusion were off by 0.50 eV, or 54% of their measured size. Most guests' measurements are of the triple product, which includes segregation, and were compared with the route's top over the guest in the perfect crystal. The median of three of our higher-energy boundaries stood for a polycrystal. Each was taken in its easiest direction, though a real polycrystal needs the harder ones too."], "members": [{"member": "Σ11 (113)[1-10] symmetric tilt boundary", "r²SCAN": -1.21, "PBEsol": -1.34, "RPBE": -1.15}, {"member": "Σ5 (210)[001] symmetric tilt boundary", "r²SCAN": -1.22, "PBEsol": -1.42, "RPBE": -1.21}, {"member": "Σ5 (310)[001] symmetric tilt boundary", "note": "For Pt as an interstitial, or on a site beside an interstitial Rh atom, at the boundary: its highest hop along [001] moves 5 atoms at once, by 7.3 Å in all, in a cell only 9.7 Å wide, so its barrier may depend on that width.", "r²SCAN": -1.99, "PBEsol": -2.29, "RPBE": -1.92}], "agreement": {"margin": 0.05, "all methods": {"on_each_member's_sign": {"agree": 3, "disagree": 0}, "on_each_pair's_order": {"agree": 2, "disagree": 0, "too_close_to_tell": 1}}, "PBEsol against r²SCAN": {"on_each_member's_sign": {"agree": 3, "disagree": 0}, "on_each_pair's_order": {"agree": 2, "disagree": 0, "too_close_to_tell": 1}, "mean_difference": -0.21, "mean_absolute_difference_as_percent_of_the_mean_size": 14.3, "mean_absolute_difference_in_changes_between_members_as_percent_of_their_mean_size": 21.8}, "RPBE against r²SCAN": {"on_each_member's_sign": {"agree": 3, "disagree": 0}, "on_each_pair's_order": {"agree": 2, "disagree": 0, "too_close_to_tell": 1}, "mean_difference": 0.0467, "mean_absolute_difference_as_percent_of_the_mean_size": 3.2, "mean_absolute_difference_in_changes_between_members_as_percent_of_their_mean_size": 7.7}}}, {"quantity": "activation energy of that mover's dilute flux in the easiest direction less the perfect crystal's, in eV (with the segregation energy counted)", "methods_and_checks": ["r²SCAN forms and saddles in the DFT code, from a learned potential's search, with the other methods as single points on those structures, scaled to their own lattices. They're at 0 K, with one defect in a small periodic cell. Each activation energy counts from the lowest state in its own cell, so a boundary that binds the mover can have a higher one than the crystal and still carry more. H, B, C, N and O were made to travel only as interstitials. This sort missed its lab check, of activation energies in metals. Differences between guests in one metal were off by 0.41 eV, or 148% of their measured size. Differences between metals' self-diffusion were off by 0.50 eV, or 54% of their measured size. Most guests' measurements are of the triple product, which includes segregation, and were compared with the route's top over the guest in the perfect crystal. The median of three of our higher-energy boundaries stood for a polycrystal. Each was taken in its easiest direction, though a real polycrystal needs the harder ones too."], "members": [{"member": "Σ11 (113)[1-10] symmetric tilt boundary", "r²SCAN": -1.32, "PBEsol": -1.45, "RPBE": -1.24}, {"member": "Σ5 (210)[001] symmetric tilt boundary", "r²SCAN": -1.51, "PBEsol": -1.71, "RPBE": -1.46}, {"member": "Σ5 (310)[001] symmetric tilt boundary", "note": "For Pt as an interstitial, or on a site beside an interstitial Rh atom, at the boundary: its highest hop along [001] moves 5 atoms at once, by 7.3 Å in all, in a cell only 9.7 Å wide, so its barrier may depend on that width.", "r²SCAN": -2.18, "PBEsol": -2.49, "RPBE": -2.08}], "agreement": {"margin": 0.05, "all methods": {"on_each_member's_sign": {"agree": 3, "disagree": 0}, "on_each_pair's_order": {"agree": 3, "disagree": 0}}, "PBEsol against r²SCAN": {"on_each_member's_sign": {"agree": 3, "disagree": 0}, "on_each_pair's_order": {"agree": 3, "disagree": 0}, "mean_difference": -0.213, "mean_absolute_difference_as_percent_of_the_mean_size": 12.8, "mean_absolute_difference_in_changes_between_members_as_percent_of_their_mean_size": 20.9}, "RPBE against r²SCAN": {"on_each_member's_sign": {"agree": 3, "disagree": 0}, "on_each_pair's_order": {"agree": 3, "disagree": 0}, "mean_difference": 0.0767, "mean_absolute_difference_as_percent_of_the_mean_size": 4.6, "mean_absolute_difference_in_changes_between_members_as_percent_of_their_mean_size": 5.8}}}]}